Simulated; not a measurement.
{"material": "perovskite SrTiO₃ with 3 Y for Sr and 3 Al for Ti in 8 formula units, with its cations in a quasi-random order, stress-free", "wanted": "its energy against competing phases", "series": ["perovskite SrTiO₃ with 3 M for Sr and 3 Al for Ti in 8 formula units, with its cations in a quasi-random order, stress-free: M changes", "perovskite SrTiO₃ with n times 1 Y for Sr and 1 Al for Ti, with its cations in a quasi-random order, stress-free: the share changes", "perovskite ATiO₃ with 3 Y for A and 3 Al for Ti in 8 formula units, with its cations in a quasi-random order, stress-free: A changes"], "method": "Plane-wave PAW DFT in VASP 6.6.1 (a patched build, r10), at 0 K and without spin, in a neutral periodic cell, Sr₅Y₃Ti₅Al₃O₂₄. It has a cutoff of 600 eV, mostly the GW potentials, a correction for Pulay stress, and 8 k-points, moved a quarter of a step off Γ. Its cations' order is the one in that cell whose pair correlations are nearest to a random alloy's. The learned potential PET-MAD searched for distortions from 34 shaken starts, and PBEsol relaxed its lowest 3 minima and went on from the lowest. As the cell repeats, its added Y and Al atoms form endless sheets of sites under 4 Å apart. Each functional relaxed the atoms and the lattice itself, and went on downhill wherever a vibration at Γ was unstable, alone or with a strain, whose stiffness was taken from the learned potential. So only distortions with this cell's period were tried. Each other phase has its own search and relaxations, in a cell and on a k-mesh of its own. HSE06's energies are for the r²SCAN+rVV10 structures, as PBEsol's on a fine k-mesh plus the hybrid's change from it on a coarse one.", "definitions": "A formula unit is that of the undoped host, SrTiO₃, with its share of any added or missing atoms. Energies have no zero-point or thermal part, and no surfaces. A cell's framework is the bonds of the cations on Ti's sites, up to 1.3 times each one's mean length. The cell counts as its phase while it keeps most of the ideal framework's bonds, gains few others, and keeps roughly its shape, so it may be tilted, distorted, or rebuilt around a dopant. Coordinations are Hoppe's effective ones. Other compounds of these elements, which weren't tried, may lie lower.", "known_errors": ["These energies have no check against measurements for such oxides.", "In four cases, finer k-meshes moved these energies by up to 1.5 meV per formula unit (6% of that difference), and HSE06's by up to 4 meV (1% of that one).", "A doped cell is one arrangement, and not an average over them. So the arrangement, and the cell's shape, can decide the sign of a change, and of a trend with the share.", "The learned potential slightly favours polar forms. Of the first 135 cells that were searched again from another seed, two ended lower, by 1 and 4 meV per formula unit. "], "a_formula_unit_could_split_into": {"perovskite SrTiO₃": 0.625, "perovskite YAlO₃": 0.375}, "its energy over the compounds into which it could split, in meV per formula unit": {"r²SCAN+rVV10": 189.2, "PBEsol": 171.9, "LDA": 163.3, "HSE06": 201.2, "methods_agree_on_the_sign": "yes"}, "each_phase_in_r²SCAN+rVV10": {"perovskite": {"space_group": "P1", "a_b_c_A": [3.812, 3.811, 3.827], "volume_per_formula_unit_A3": 55.6, "mean_bond_A_and_coordination": {"Sr": [2.647, 10.0], "Y": [2.45, 8.3], "Ti": [1.947, 5.9], "Al": [1.915, 6.0]}, "framework's_bonds": {"ideal": 48, "lost": 0, "new": 0}, "largest_shift_from_an_ideal_site_A": 0.57, "HSE06_gap_eV": 3.8}, "perovskite SrTiO₃": {"space_group": "Cc", "a_b_c_A": [3.899, 3.899, 3.894], "volume_per_formula_unit_A3": 59.2, "mean_bond_A_and_coordination": {"Sr": [2.743, 11.7], "Ti": [1.949, 5.9]}, "framework's_bonds": {"ideal": 24, "lost": 0, "new": 0}, "largest_shift_from_an_ideal_site_A": 0.13, "HSE06_gap_eV": 3.49}, "perovskite YAlO₃": {"space_group": "Pnma", "a_b_c_A": [3.705, 3.705, 3.681], "volume_per_formula_unit_A3": 50.53, "mean_bond_A_and_coordination": {"Y": [2.368, 7.5], "Al": [1.902, 6.0]}, "framework's_bonds": {"ideal": 24, "lost": 0, "new": 0}, "largest_shift_from_an_ideal_site_A": 0.45, "HSE06_gap_eV": 7.38}}, "run_times": ["a search with the learned potential PET-MAD, 3 runs (20 to 40 atoms): 88 to 281 s each on 16 vCPUs (AMD EPYC).", "PBEsol relaxation in VASP, 4 runs (40 atoms): 248 to 636 s each on 32 vCPUs (AMD EPYC, Intel Xeon).", "PBEsol forces on displaced atoms in VASP, 13 runs (40 atoms): 952 to 2,651 s each on 32 vCPUs (AMD EPYC, Intel Xeon).", "r²SCAN+rVV10 relaxation in VASP (40 atoms): 1,246 s on 32 vCPUs (AMD EPYC).", "PBEsol permittivity and Born charges by perturbation theory in VASP, 2 runs (40 atoms): 1,262 to 1,476 s each on 32 vCPUs (AMD EPYC).", "r²SCAN+rVV10 forces on displaced atoms in VASP, 6 runs (40 atoms): 785 to 1,241 s each on 32 vCPUs (AMD EPYC, Intel Xeon).", "r²SCAN+rVV10 relaxation under constant forces in VASP, 4 runs (40 atoms): 533 to 1,350 s each on 32 vCPUs (AMD EPYC).", "r²SCAN+rVV10 levels on a fine mesh in VASP (40 atoms): 834 s on 32 vCPUs (AMD EPYC).", "PBEsol relaxation under constant forces in VASP, 2 runs (40 atoms): 371 to 811 s each on 32 vCPUs (AMD EPYC).", "PBEsol levels on a fine mesh in VASP, 2 runs (40 atoms): 580 to 593 s each on 32 vCPUs (AMD EPYC).", "LDA relaxation in VASP (40 atoms): 433 s on 32 vCPUs (AMD EPYC).", "LDA forces on displaced atoms in VASP, 3 runs (40 atoms): 298 to 1,307 s each on 32 vCPUs (AMD EPYC, Intel Xeon).", "LDA permittivity and Born charges by perturbation theory in VASP (40 atoms): 1,515 s on 32 vCPUs (AMD EPYC).", "LDA relaxation under constant forces in VASP, 2 runs (40 atoms): 251 to 418 s each on 32 vCPUs (Intel Xeon).", "LDA levels on a fine mesh in VASP (40 atoms): 293 s on 32 vCPUs (AMD EPYC).", "HSE06 single point in VASP, 3 runs (20 to 40 atoms): 238 to 879 s each on 32 vCPUs (AMD EPYC).", "dielectric-dependent hybrid single point in VASP (40 atoms): 702 s on 32 vCPUs (AMD EPYC).", "PBEsol relaxation in VASP, 4 runs (20 atoms): 72 to 316 s each on 16 vCPUs (AMD EPYC).", "PBEsol forces on displaced atoms in VASP, 4 runs (20 atoms): 243 to 1,289 s each on 16 vCPUs (AMD EPYC, Intel Xeon).", "r²SCAN+rVV10 relaxation in VASP, 3 runs (20 atoms): 293 to 1,237 s each on 16 vCPUs (AMD EPYC).", "PBEsol permittivity and Born charges by perturbation theory in VASP, 2 runs (20 atoms): 324 to 1,308 s each on 16 vCPUs (AMD EPYC).", "r²SCAN+rVV10 forces on displaced atoms in VASP, 5 runs (20 atoms): 353 to 840 s each on 16 vCPUs (AMD EPYC, Intel Xeon).", "LDA relaxation in VASP, 2 runs (20 atoms): 111 to 856 s each on 16 vCPUs (AMD EPYC).", "LDA forces on displaced atoms in VASP, 3 runs (20 atoms): 135 to 312 s each on 16 vCPUs (AMD EPYC, Intel Xeon).", "PBEsol levels on a fine mesh in VASP, 2 runs (20 atoms): 95 to 176 s each on 16 vCPUs (AMD EPYC)."]}